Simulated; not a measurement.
{"series": "Pt clusters on Si(111), with one H on each top Si atom", "what_changes": "the number of atoms", "about": "These values are gathered from the members' own records, and the series may have further members that aren't given here. A pair of members is compared in the methods that have both. The methods disagree on it if two put it in opposite orders, each by more than any stated margin, and it's otherwise too close to tell if one is within that margin. Signs are counted likewise. A percentage is null where the mean size is within the margin. Agreement between methods doesn't show that they're right.", "quantities": [{"quantity": "energy per atom over the bulk metal, in eV", "methods_and_checks": ["Slab DFT in our DFT code, on the lowest flat and heaped clusters that a search with learned potentials and DFT found. Each semilocal method relaxed those, and any hybrid's or VASP's values are single points. A positive binding is a gain. One that breaks or much stretches a bond of the slab counts as reacted, and is used only where no other was found, or where most clusters react. A cluster is heaped if an atom sits on top of others, or stands over 1.2 Å above one and clearly further from the slab, so an upright one counts. Any other is called flat, and can be tilted, puckered or even three-dimensional. Either may be a saddle. This method missed our own marks against measurements. In r²SCAN+rVV10, dimers' binding on metals had a median error of 47% (0.09 eV; always guessing the measured median gives 34%), too strong in 6 of 14, with the right sign in 10 of 11 changes over 0.1 eV. Lone atoms' binding, nearly all on metals, had a median error of 26% (0.53 eV; always guessing the measured median gives 15%), too strong in 21 of 26, with the right sign in 48 of 62 changes over 0.1 eV. Whether the flat cluster of six is the lower gave the observed wetting in 50 of 59 pairs, and wrongly said 'wets' in 9 and 'does not wet' in 0, while guessing that metals alone are wetted gets 50. No nitride, silica or passivated face was among these. The search can miss a form's lowest cluster, and the slab, its mesh or a sheet's cell can be too small. A search of twice the effort from another seed, on 25 random pairs whose surface mostly stays intact, ended over 0.1 eV lower for 8 of 129 structures and as much higher for 1 (by at most 1.2 eV, or 11% of that one's binding against free atoms). It found 6 forms that the first hadn't, and missed 3. With a denser mesh (and a metal one layer thicker) or a wider sheet, the binding per atom of 12 clusters of four against free atoms moved by at most 0.09 eV (2%). Heaped less flat moved by at most 0.11 eV (10% of its mean size), but for one case whose new search missed the lowest heap, by 2.0 eV."], "members": [{"member": "2 atoms", "note": "The surface reacts, and a lower structure may well have been missed.", "r²SCAN+rVV10": 1.04, "PBEsol": 0.77, "rev-vdW-DF2": 1.03}, {"member": "3 atoms", "note": "The surface reacts, and a lower structure may well have been missed.", "r²SCAN+rVV10": 0.73, "PBEsol": 0.49, "rev-vdW-DF2": 0.76}], "agreement": {"margin": 0.04, "all methods": {"on_each_member's_sign": {"agree": 2, "disagree": 0}, "on_each_pair's_order": {"agree": 1, "disagree": 0}}, "PBEsol against r²SCAN+rVV10": {"on_each_member's_sign": {"agree": 2, "disagree": 0}, "on_each_pair's_order": {"agree": 1, "disagree": 0}, "mean_difference": -0.255, "mean_absolute_difference_as_percent_of_the_mean_size": 28.8, "mean_absolute_difference_in_changes_between_members_as_percent_of_their_mean_size": 9.7}, "rev-vdW-DF2 against r²SCAN+rVV10": {"on_each_member's_sign": {"agree": 2, "disagree": 0}, "on_each_pair's_order": {"agree": 1, "disagree": 0}, "mean_difference": 0.01, "mean_absolute_difference_as_percent_of_the_mean_size": 2.3, "mean_absolute_difference_in_changes_between_members_as_percent_of_their_mean_size": 12.9}}}]}